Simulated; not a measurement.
{"material": "P6₃/mcm Hf₅Ge₃(0001) on Fm-3m CaF₂(111)", "family": "metals on semiconductors and insulators", "design": {"substrate": "CaF2", "film": "Hf5Ge3", "fit": 1}, "method": "One abrupt interface between two stoichiometric slabs in vacuum, at 0 K, with the film strained to the substrate. Indices are on the axes of each space group's standard setting. Each crystal was relaxed beforehand in r²SCAN+rVV10 in VASP. The learned potential PET-MAD ranked its faces and endings, and with D3 chose the arrangement, and but for magnetic metals and some other magnets set the film's thinning and inner displacements and each slab's far face, which DFT holds as they are. r²SCAN+rVV10 in our DFT code (PAW, 480 eV, dipole correction) relaxed up to 6 Å on each side of the interface, and the same atoms of each slab alone, for up to three pairs of endings. The values are those of the pair with the highest work of separation less the cost of its two cuts, which is the potential's less what the bare slabs gain in DFT. Band edges are those of the unstrained bulk crystals in HSE06, plus any spin–orbit shift from r²SCAN in VASP, lined up by the atoms' potentials in each slab's middle, and followed to the interface along any field there.", "check_against_measurements": {"summary": "The barriers were compared with published measurements on 249 pairs, whatever face was measured and with a pair's two barriers related by its measured gap, and were 0.45 eV off for electrons and 0.53 for holes (root mean square), with the largest misses on wide gaps. Their differences between two substrates under one metal beat predicting none, though for electrons only narrowly without the gaps of over 5 eV, but those between two metals on one substrate didn't: they were 0.44 eV off against 0.38, though 70% of those measured at 0.2 eV or more had the right sign. The works were compared with those of 62 pairs, mostly from liquid drops on ceramics or glass and then raised by 28% (the median by which the solid metals' calculated surface energies exceed their liquids' measured surface tensions), and were 0.76 J/m² too high on average, most of all on nitrides, SiC and diamond, and their differences were worse than predicting none (1.04 against 0.54 J/m²). The dipole is unchecked. Where two metals' barriers were calculated to differ by 0.65 eV or more, the measured difference was typically a third of that, so a ranking of metals is the calculation's, and may not hold in real contacts. The 25 electron barriers that were calculated at 0.6 eV or less, with 1.5 eV or more for holes, were 0.5 eV too low on average. About a fifth of the library was added after this comparison: most of its magnets, ordered alloys and semimetals, every crystal of over 24 atoms, and those with Pr, Nd or a noble gas. Eleven electron barriers with those metals, seven of them Cr's, were then 0.77 eV off, or 0.43 without Cr on BN, which was 2.2 eV too low. Three more were stopped unfinished.", "properties": {"electron barrier": {"bar": "missed, with an error in a change of substrate of 0.63 eV, against a bar of 0.40 and 1.31 for predicting no change", "least_change_taken_as_resolved": "0.65 eV"}, "hole barrier": {"bar": "missed, with an error in a change of substrate of 0.80 eV, against a bar of 0.40 and 1.71 for predicting no change", "least_change_taken_as_resolved": "0.8 eV"}}, "failed": {"a barrier's change between two metals on one substrate": "an error of 0.44 eV, against a bar of 0.40 and 0.38 for predicting no change", "work of separation": "an error in a change of 1.04 J/m², against a bar of 0.45 and 0.54 for predicting no change"}}, "known_limit": "Against measurements of liquid metals on crystals with a gap, this method's works of separation did worse than predicting no change. They are those of ideal, clean faces, and can be many times the measured ones, above all on diamond, SiC and nitrides. Our DFT code often warns that a k-mesh, which is shifted off Γ, lacks the crystal's symmetry. For 107 bulk crystals with that warning, the HSE06 gaps were within 0.1 eV of VASP's. Its effect on the slabs is untested.", "warnings": ["Nothing tests how far the two crystals would react in time, or whether this interface could be grown. Other faces, endings or oxygen contents can give very different values."], "substrate": {"formula": "CaF2", "space_group": "Fm-3m", "lattice_lengths_A": [5.427, 5.427, 5.427], "face": "(111)", "cells_in_the_ending": 1, "outer_planes_before_relaxing": "F, Ca at 0.8 Å, F at 1.6 Å", "on_the_relaxed_bare_face": "each element's outermost atom lies at a depth of 0.0 Å for F and 0.8 Å for Ca", "hse06_gap_eV": 9.49, "r2scan_rvv10_gap_without_spin_orbit_coupling_eV": 7.94, "spin_orbit_coupling_included": false, "bare_ionisation_energy_eV": 9.65, "bare_electron_affinity_eV": 0.16}, "film": {"formula": "Hf5Ge3", "space_group": "P6_3/mcm", "lattice_lengths_A": [7.929, 7.929, 5.502], "face": "(0001)", "cells_in_the_ending": 1, "outer_planes_before_relaxing": "Hf₂, Hf₃Ge₃ at 1.4 Å, Hf₂ at 2.8 Å", "on_the_relaxed_bare_face": "each element's outermost atom lies at a depth of 0.0 Å for Hf and 1.2 Å for Ge", "note": "The lattice lengths are the unstrained crystal's, and the bare levels the strained film's.", "bare_work_function_eV": 3.11}, "fit": "1 cell of Hf₅Ge₃(0001) on 4 of CaF₂(111), with [2-1-10] along [10-1], in 51.0 Å² and 112 atoms; the film is strained by −3.2% and −3.2% in the plane and +1.5% along its normal", "values": {"electron_barrier_eV": 1.72, "hole_barrier_eV": 7.77, "work_of_separation_J_per_m2": 0.93, "shortest_distance_across_A": 2.15, "interface_dipole_eV": 1.23}, "standard_errors": {"work_of_separation_J_per_m2": 0.05, "electron_barrier_eV": 0.38, "hole_barrier_eV": 0.38, "interface_dipole_eV": 0.16, "shortest_distance_across_A": 0.02}, "definitions": {"electron_barrier_eV": "The substrate's conduction edge less the Fermi level.", "hole_barrier_eV": "The Fermi level less the substrate's valence edge.", "work_of_separation_J_per_m2": "The energy to part the interface into two relaxed slabs, with the film still strained.", "shortest_distance_across_A": "The shortest distance between an atom of the substrate and one of the film.", "interface_dipole_eV": "How far joining raises the film's levels against the substrate's, from where a common vacuum level puts them.", "standard_errors": "Rough allowances for tied endings, a field in a slab, charge in r²SCAN's bands or a semimetal's gap on the k-mesh. They aren't statistical, and leave out the method's own error."}, "search": ["the learned potential PET-MAD, with D3's dispersion, relaxed 32 placings of 3 pairs of endings, and has a work of separation of 1.11 J/m² for this one", "CaF₂ ends, before relaxing and in one cell of its face, in F, Ca at 0.8 Å, F at 1.6 Å", "Hf₅Ge₃ ends, before relaxing and in one cell of its face, in Hf₂, Hf₃Ge₃ at 1.4 Å, Hf₂ at 2.8 Å"], "other_endings": ["in the same DFT with Hf₅Ge₃ ending in Hf₃Ge₃, Hf₂ at 1.4 Å, Hf₃Ge₃ at 2.8 Å, which ranks 0.08 J/m² behind: electron barrier 2.48 eV, hole barrier 7.01 eV, dipole +1.55 eV and work of separation 0.84 J/m², with a bare work function of 4.19 eV for Hf₅Ge₃ and Hf–F nearest across (its joined cell's furthest atom, of F, moved 1.05 Å)", "in the same DFT with Hf₅Ge₃ ending in Hf, Hf₃Ge₃ at 1.4 Å, Hf₂ at 2.8 Å (the cut goes through a plane of Hf₂, and leaves it partly filled, with Hf), which ranks 0.27 J/m² behind: electron barrier 2.19 eV, hole barrier 7.30 eV, dipole +0.73 eV and work of separation 0.72 J/m², with a bare work function of 3.09 eV for Hf₅Ge₃ and Hf–F nearest across (its joined cell's furthest atom, of Ca, moved 0.62 Å)", "another pair of endings ties with the first, in this ranking or in the potential's alone, so its values could have come first"], "bonding": "shortest distance across 2.15 Å (Hf–F, the film's atom first); contacts within 1.17 times their covalent radii and 0.7 Å of both atoms' shortest: Hf–F 7.8 per nm² at 2.15–2.33 Å, Hf–Ca 5.9 per nm² at 3.99–4.02 Å", "structure": {"cell_A": [[7.675, 0.0, 0.0], [-3.837, 6.647, 0.0], [0.0, 0.0, 46.08]], "symbols": "F Ca F F Ca F F Ca F F Ca F F Ca F F Ca F F Ca F F Ca F F Ca F F Ca F F Ca F F Ca F F Ca F F Ca F F Ca F F Ca F F Ca F F Ca F F Ca F F Ca F F Ca F F Ca F F Ca F F Ca F Hf Hf Hf Ge Ge Ge Hf Hf Hf Hf Hf Ge Ge Ge Hf Hf Hf Hf Hf Ge Ge Ge Hf Hf Hf Hf Hf Ge Ge Ge Hf Hf Hf Hf Hf Ge Ge Ge Hf Hf", "substrate_atoms": 72, "positions_from_the_learned_potential_A": [[0.0, 0.0, 7.0], [1.92, 1.11, 7.8], [0.0, 2.22, 8.6], [1.92, 1.11, 10.14], [-0.0, 2.21, 10.92], [3.84, 6.64, 11.71], [0.0, 2.22, 13.28], [0.0, 0.0, 14.06], [1.92, 1.11, 14.85], [0.0, 0.0, 16.41], [1.92, 1.11, 17.2], [0.0, 2.22, 17.98], [1.92, 1.11, 19.57], [-0.02, 2.23, 20.27], [0.12, 0.06, 21.24], [-0.17, 2.32, 23.16], [3.82, 6.63, 23.45], [1.92, 1.11, 24.32], [-1.91, 3.33, 7.0], [0.0, 4.43, 7.8], [-1.91, 5.54, 8.6], [0.0, 4.43, 10.14], [-1.92, 5.54, 10.92], [5.76, 3.32, 11.71], [-1.92, 5.54, 13.28], [-1.92, 3.32, 14.06], [0.0, 4.43, 14.85], [-1.92, 3.32, 16.41], [-0.0, 4.43, 17.2], [-1.92, 5.54, 17.98], [0.03, 4.45, 19.62], [-1.92, 5.51, 20.27], [-1.92, 3.32, 21.12], [-1.9, 5.34, 23.16], [5.74, 3.32, 24.24], [0.53, 4.75, 24.67], [3.84, 0.0, 7.0], [5.76, 1.11, 7.8], [3.84, 2.22, 8.6], [5.76, 1.11, 10.14], [3.83, 2.21, 10.92], [0.0, 6.64, 11.71], [3.84, 2.22, 13.28], [3.84, -0.0, 14.06], [5.76, 1.11, 14.85], [3.84, -0.0, 16.41], [5.76, 1.11, 17.2], [3.84, 2.22, 17.98], [5.76, 1.07, 19.63], [3.86, 2.23, 20.28], [3.73, 0.06, 21.24], [4.0, 2.32, 23.14], [0.04, 6.64, 23.45], [5.78, 0.54, 24.65], [1.92, 3.33, 7.0], [3.84, 4.43, 7.8], [1.92, 5.54, 8.6], [3.84, 4.43, 10.14], [1.92, 5.54, 10.92], [1.92, 3.32, 11.71], [1.92, 5.54, 13.28], [1.92, 3.32, 14.06], [3.84, 4.43, 14.85], [1.92, 3.32, 16.41], [3.84, 4.43, 17.2], [1.92, 5.54, 17.98], [3.8, 4.45, 19.63], [1.92, 5.54, 20.27], [1.92, 3.2, 21.24], [1.93, 5.54, 22.57], [1.91, 3.37, 23.45], [3.35, 4.72, 24.65], [3.94, 3.33, 38.95], [-0.96, 4.94, 38.97], [-0.96, 1.73, 38.97], [1.14, 3.33, 39.08], [4.27, 0.71, 39.08], [-3.4, 5.95, 39.08], [1.95, 1.12, 37.83], [1.95, 5.55, 37.83], [0.01, 3.33, 36.28], [4.83, 1.68, 36.27], [-2.84, 4.98, 36.26], [2.75, 3.33, 36.32], [-0.37, 5.96, 36.32], [-0.37, 0.7, 36.32], [1.95, 5.55, 34.9], [1.95, 1.12, 34.9], [3.87, 3.33, 33.49], [-0.94, 5.0, 33.49], [-0.93, 1.68, 33.49], [1.12, 3.34, 33.49], [4.28, 0.73, 33.49], [-3.4, 5.94, 33.49], [1.95, 1.12, 32.09], [1.95, 5.55, 32.09], [0.02, 3.34, 30.67], [4.83, 1.67, 30.67], [-2.85, 5.0, 30.67], [2.76, 3.34, 30.68], [-0.38, 5.95, 30.68], [-0.38, 0.72, 30.68], [1.95, 5.55, 29.24], [1.95, 1.12, 29.27], [3.94, 3.32, 28.04], [-0.98, 4.94, 28.03], [-0.96, 1.74, 28.03], [1.2, 3.36, 27.73], [4.25, 0.64, 27.71], [-3.46, 6.0, 27.72], [1.93, 1.13, 26.46], [1.95, 5.55, 26.29]], "relaxed_positions_A": [[0.0, 0.0, 7.0], [1.92, 1.11, 7.8], [0.0, 2.22, 8.6], [1.92, 1.11, 10.14], [-0.0, 2.21, 10.92], [3.84, 6.64, 11.71], [0.0, 2.22, 13.28], [0.0, 0.0, 14.06], [1.92, 1.11, 14.85], [0.0, 0.0, 16.41], [1.92, 1.11, 17.2], [0.0, 2.22, 17.98], [1.92, 1.11, 19.52], [-0.03, 2.24, 20.35], [0.1, 0.06, 21.16], [-0.18, 2.34, 22.94], [3.82, 6.67, 23.42], [1.92, 1.11, 24.13], [-1.91, 3.33, 7.0], [0.0, 4.43, 7.8], [-1.91, 5.54, 8.6], [0.0, 4.43, 10.14], [-1.92, 5.54, 10.92], [5.76, 3.32, 11.71], [-1.92, 5.54, 13.28], [-1.92, 3.32, 14.06], [0.0, 4.43, 14.85], [-1.92, 3.32, 16.41], [0.0, 4.43, 17.2], [-1.92, 5.54, 17.98], [0.05, 4.46, 19.56], [-1.92, 5.51, 20.35], [-1.92, 3.32, 20.92], [-1.92, 5.32, 22.95], [5.74, 3.31, 24.37], [0.54, 4.7, 24.5], [3.84, 0.0, 7.0], [5.76, 1.11, 7.8], [3.84, 2.22, 8.6], [5.76, 1.11, 10.14], [3.83, 2.21, 10.92], [0.0, 6.64, 11.71], [3.84, 2.22, 13.28], [3.84, 0.0, 14.06], [5.76, 1.11, 14.85], [3.84, 0.0, 16.41], [5.76, 1.11, 17.2], [3.84, 2.22, 17.98], [5.76, 1.05, 19.56], [3.87, 2.23, 20.35], [3.74, 0.05, 21.16], [4.03, 2.32, 22.94], [0.01, 6.61, 23.42], [5.73, 0.54, 24.48], [1.92, 3.33, 7.0], [3.84, 4.43, 7.8], [1.92, 5.54, 8.6], [3.84, 4.43, 10.14], [1.92, 5.54, 10.92], [1.92, 3.32, 11.71], [1.92, 5.54, 13.28], [1.92, 3.32, 14.06], [3.84, 4.43, 14.85], [1.92, 3.32, 16.41], [3.84, 4.43, 17.2], [1.92, 5.54, 17.98], [3.79, 4.46, 19.56], [1.92, 5.54, 20.28], [1.92, 3.21, 21.16], [1.92, 5.54, 22.48], [1.95, 3.34, 23.42], [3.37, 4.75, 24.48], [3.93, 3.33, 38.81], [-0.96, 4.94, 38.83], [-0.97, 1.73, 38.83], [1.14, 3.33, 38.94], [4.27, 0.71, 38.94], [-3.41, 5.95, 38.94], [1.94, 1.12, 37.69], [1.94, 5.55, 37.69], [0.0, 3.33, 36.14], [4.82, 1.68, 36.13], [-2.85, 4.98, 36.12], [2.74, 3.33, 36.18], [-0.38, 5.96, 36.18], [-0.38, 0.7, 36.18], [1.94, 5.55, 34.77], [1.94, 1.12, 34.76], [3.86, 3.33, 33.35], [-0.94, 5.0, 33.35], [-0.94, 1.68, 33.35], [1.11, 3.34, 33.35], [4.27, 0.73, 33.35], [-3.41, 5.94, 33.35], [1.94, 1.12, 31.96], [1.94, 5.55, 31.95], [0.01, 3.33, 30.6], [4.82, 1.69, 30.6], [-2.85, 4.99, 30.6], [2.75, 3.34, 30.53], [-0.38, 5.95, 30.54], [-0.4, 0.71, 30.53], [1.93, 5.55, 29.08], [1.94, 1.11, 29.14], [3.92, 3.32, 27.92], [-0.99, 4.94, 27.93], [-0.97, 1.73, 27.92], [1.16, 3.34, 27.55], [4.24, 0.68, 27.51], [-3.44, 5.98, 27.54], [1.92, 1.12, 26.29], [1.94, 5.54, 26.13]], "largest_force_eV_per_A": 0.047}, "run_times": ["structure search with the learned potential PET-MAD and D3 (112 atoms): 233 s on 16 vCPUs (AMD EPYC).", "r²SCAN+rVV10 potentials and edges of a bulk crystal in our DFT code (3 atoms): 9 s on 16 vCPUs (Intel Xeon).", "HSE06 band edges of a bulk crystal in our DFT code (3 atoms): 5 s on 16 vCPUs (Intel Xeon).", "r²SCAN+rVV10 relaxation of a slab in our DFT code, 7 runs (40 to 112 atoms): 133 to 1,726 s each on 16 vCPUs (AMD EPYC).", "r²SCAN+rVV10 single point of a slab in our DFT code, 3 runs (112 atoms): 272 to 365 s each on 60 vCPUs (AMD EPYC, Intel Xeon).", "r²SCAN+rVV10 single point of a slab in our DFT code, 4 runs (40 to 72 atoms): 126 to 220 s each on 16 vCPUs (AMD EPYC, Intel Xeon)."]}